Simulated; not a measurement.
{"series": "Adsorption of the hydrides of Si, P, S and Cl on amorphous Si₃N₄ with 4.3 F and 4.3 NH per nm², beyond DFT", "what_changes": "the element", "about": "These values are gathered from the members' own records, and the series may have further members that aren't given here. A pair of members is compared in the methods that have both. The methods disagree on it if two put it in opposite orders, each by more than any stated margin, and it's otherwise too close to tell if one is within that margin. Signs are counted likewise. A percentage is null where the mean size is within the margin. Agreement between methods doesn't show that they're right.", "quantities": [{"quantity": "adsorption energy, in eV", "methods_and_checks": ["Plane-wave PAW DFT, with one adsorbate in a periodic slab's cell. A learned potential proposed the poses, r²SCAN+rVV10 relaxed the best, and the other functionals took its lowest structure, which they relaxed again on metals and left as it was elsewhere, so another form may be lower in them. Each value is for the lowest structure found in which the adsorbate stays whole, counted from the clean slab and the free adsorbate, and is negative for binding. A member that reacted in every start, or in effect in its lowest structure, is missing. Reactions weren't searched for and no barrier was calculated, so a member with no remark on a lower product may be only metastable too. Members can also differ in their cell, as each one's coverage shows, and unlike surfaces in their slab's thickness and in how fully they're ended. The methods beyond DFT are single points on r²SCAN+rVV10's structures. The RPA takes the whole slab and PBEsol's orbitals, and rSE adds renormalised single excitations. A CCSD(T)-corrected value is RPA+rSE's on the slab, or failing that r²SCAN+rVV10's, plus CCSD(T)'s difference from it on a capped cluster."], "members": [{"member": "SiH4", "note": "0.9 per nm²; no bond to the surface; counted from a metastable form of the clean slab; in r²SCAN+rVV10 its class is unchecked against measurements; in CCSD(T) its class is unchecked against measurements", "CCSD(T)-corrected": -0.24, "RPA+rSE": -0.26, "RPA": -0.19, "r²SCAN+rVV10": -0.28, "rev-vdW-DF2": -0.27, "RPBE-D3": -0.3, "HSE06-D3": -0.37, "ωB97M-V": -0.33}, {"member": "H2S", "note": "0.9 per nm²; hydrogen-bonded; counted from a metastable form of the clean slab; in r²SCAN+rVV10 its class is unchecked against measurements; in CCSD(T) its class is unchecked against measurements", "CCSD(T)-corrected": -0.38, "RPA+rSE": -0.38, "RPA": -0.31, "r²SCAN+rVV10": -0.42, "rev-vdW-DF2": -0.4, "RPBE-D3": -0.42, "HSE06-D3": -0.49, "ωB97M-V": -0.39}, {"member": "HCl", "note": "0.9 per nm²; hydrogen-bonded; counted from a metastable form of the clean slab; in r²SCAN+rVV10 its class is unchecked against measurements; in CCSD(T) its class is unchecked against measurements", "CCSD(T)-corrected": -0.35, "RPA+rSE": -0.36, "RPA": -0.27, "r²SCAN+rVV10": -0.48, "rev-vdW-DF2": -0.45, "RPBE-D3": -0.45, "HSE06-D3": -0.5, "ωB97M-V": -0.37}], "agreement": {"margin": 0.05, "all methods": {"on_each_member's_sign": {"agree": 3, "disagree": 0}, "on_each_pair's_order": {"agree": 1, "disagree": 0, "too_close_to_tell": 2}}, "RPA+rSE against CCSD(T)-corrected": {"on_each_member's_sign": {"agree": 3, "disagree": 0}, "on_each_pair's_order": {"agree": 2, "disagree": 0, "too_close_to_tell": 1}, "mean_difference": -0.01, "mean_absolute_difference_as_percent_of_the_mean_size": 3.1, "mean_absolute_difference_in_changes_between_members_as_percent_of_their_mean_size": 14.3}, "RPA against CCSD(T)-corrected": {"on_each_member's_sign": {"agree": 3, "disagree": 0}, "on_each_pair's_order": {"agree": 2, "disagree": 0, "too_close_to_tell": 1}, "mean_difference": 0.0667, "mean_absolute_difference_as_percent_of_the_mean_size": 20.6, "mean_absolute_difference_in_changes_between_members_as_percent_of_their_mean_size": 21.4}, "r²SCAN+rVV10 against CCSD(T)-corrected": {"on_each_member's_sign": {"agree": 3, "disagree": 0}, "on_each_pair's_order": {"agree": 2, "disagree": 0, "too_close_to_tell": 1}, "mean_difference": -0.07, "mean_absolute_difference_as_percent_of_the_mean_size": 21.6, "mean_absolute_difference_in_changes_between_members_as_percent_of_their_mean_size": 64.3}, "rev-vdW-DF2 against CCSD(T)-corrected": {"on_each_member's_sign": {"agree": 3, "disagree": 0}, "on_each_pair's_order": {"agree": 2, "disagree": 0, "too_close_to_tell": 1}, "mean_difference": -0.05, "mean_absolute_difference_as_percent_of_the_mean_size": 15.5, "mean_absolute_difference_in_changes_between_members_as_percent_of_their_mean_size": 57.1}, "RPBE-D3 against CCSD(T)-corrected": {"on_each_member's_sign": {"agree": 3, "disagree": 0}, "on_each_pair's_order": {"agree": 2, "disagree": 0, "too_close_to_tell": 1}, "mean_difference": -0.0667, "mean_absolute_difference_as_percent_of_the_mean_size": 20.6, "mean_absolute_difference_in_changes_between_members_as_percent_of_their_mean_size": 42.9}, "HSE06-D3 against CCSD(T)-corrected": {"on_each_member's_sign": {"agree": 3, "disagree": 0}, "on_each_pair's_order": {"agree": 2, "disagree": 0, "too_close_to_tell": 1}, "mean_difference": -0.13, "mean_absolute_difference_as_percent_of_the_mean_size": 40.2, "mean_absolute_difference_in_changes_between_members_as_percent_of_their_mean_size": 28.6}, "ωB97M-V against CCSD(T)-corrected": {"on_each_member's_sign": {"agree": 3, "disagree": 0}, "on_each_pair's_order": {"agree": 1, "disagree": 0, "too_close_to_tell": 2}, "mean_difference": -0.04, "mean_absolute_difference_as_percent_of_the_mean_size": 12.4, "mean_absolute_difference_in_changes_between_members_as_percent_of_their_mean_size": 57.1}}}]}